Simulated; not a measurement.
{"material": "F-43m CdSe(110) on Pm-3m Ca₃BiN(110)", "family": "junctions of semiconductors and insulators", "design": {"substrate": "Ca3BiN", "film": "CdSe F-43m", "fit": 1}, "method": "One abrupt interface between two stoichiometric slabs in vacuum, at 0 K, with the film strained to the substrate. Indices are on the axes of each space group's standard setting. Each crystal was relaxed beforehand in r²SCAN+rVV10 in VASP. The learned potential PET-MAD ranked its faces and endings, and with D3 chose the arrangement, and but for magnetic metals and some other magnets set the film's thinning and inner displacements and each slab's far face, which DFT holds as they are. r²SCAN+rVV10 in our DFT code (PAW, 480 eV, dipole correction) relaxed up to 6 Å on each side of the interface, and the same atoms of each slab alone, for up to three pairs of endings. The values are those of the pair with the highest work of separation less the cost of its two cuts, which is the potential's less what the bare slabs gain in DFT. Band edges are those of the unstrained bulk crystals in HSE06, plus any spin–orbit shift, lined up by the atoms' potentials in each slab's middle, and followed to the interface along any field there. The spin–orbit shifts of Ca₃BiN are HSE06's own, on that build. They're how far the whole zone's edges move, against the mean potential, when the coupling is turned on. The spin–orbit shifts of CdSe are from r²SCAN in VASP.", "check_against_measurements": {"summary": "The valence offsets were compared with published measurements on 103 pairs, whatever face was measured, and the conduction offsets on 40, many of them derived from measured gaps. They were 0.91 and 0.93 eV off (root mean square). Half of the valence offsets were within 0.38 eV, but 19 missed by over 1 eV, and the worst by 3.9 eV. Sorted afterwards, those with a face that is said to be made neutral by a partly filled plane, or with a warning of a field, did no better than predicting no change, and those with a gap of over 6 eV were about 1.2 eV off. The work and the dipole are unchecked. About a fifth of the library was added after this comparison: most of its magnets, ordered alloys and semimetals, every crystal of over 24 atoms, and those with Pr, Nd or a noble gas.", "properties": {"valence offset": {"bar": "missed, with a mean error in a change of 0.92 eV, against a bar of 0.35 and 1.76 for predicting no change", "least_change_taken_as_resolved": "0.95 eV"}, "conduction offset": {"bar": "missed, with a mean error in a change of 0.70 eV, against a bar of 0.35 and 1.42 for predicting no change", "least_change_taken_as_resolved": "0.95 eV"}}}, "known_limit": "Our DFT code often warns that a k-mesh, which is shifted off Γ, lacks the crystal's symmetry. For 107 bulk crystals with that warning, the HSE06 gaps were within 0.1 eV of VASP's. Its effect on the slabs is untested.", "warnings": ["Nothing tests how far the two crystals would react in time, or whether this interface could be grown. Other faces, endings or oxygen contents can give very different values."], "caution": "Some of these results are doubtful; see the notes after them.", "substrate": {"formula": "Ca3BiN", "space_group": "Pm-3m", "lattice_lengths_A": [4.877, 4.877, 4.877], "face": "(110)", "cells_in_the_ending": 1, "outer_planes_before_relaxing": "Ca, CaBiN at 1.7 Å (the cut goes through a plane of Ca₂, and leaves it partly filled, with Ca)", "on_the_relaxed_bare_face": "each element's outermost atom lies at a depth of 0.0 Å for Ca, 1.3 Å for Bi and 1.4 Å for N", "hse06_gap_eV": 0.6, "r2scan_rvv10_gap_without_spin_orbit_coupling_eV": 0.7, "spin_orbit_coupling_included": true, "bare_ionisation_energy_eV": 1.72, "bare_electron_affinity_eV": 1.12}, "film": {"formula": "CdSe", "space_group": "F-43m", "lattice_lengths_A": [6.111, 6.111, 6.111], "face": "(110)", "cells_in_the_ending": 1, "outer_planes_before_relaxing": "CdSe, CdSe at 2.2 Å", "on_the_relaxed_bare_face": "each element's outermost atom lies at a depth of 0.0 Å for Se and 0.8 Å for Cd", "note": "The lattice lengths are the unstrained crystal's, and the bare levels the strained film's.", "hse06_gap_eV": 1.39, "r2scan_rvv10_gap_without_spin_orbit_coupling_eV": 1.01, "spin_orbit_coupling_included": true, "bare_ionisation_energy_eV": 6.14, "bare_electron_affinity_eV": 4.75}, "fit": "4 cells of CdSe(110) on 3 of Ca₃BiN(110), with [1-10] along [1-11], in 100.9 Å² and 193 atoms; the film is strained by −2.3% and −2.3% in the plane and +2.4% along its normal", "values": {"valence_offset_eV": null, "conduction_offset_eV": null, "work_of_separation_J_per_m2": 0.9, "shortest_distance_across_A": 2.18, "interface_dipole_eV": null, "alignment": null}, "standard_errors": {"valence_offset_eV": null, "conduction_offset_eV": null, "interface_dipole_eV": null}, "definitions": {"valence_offset_eV": "The film's valence edge less the substrate's.", "conduction_offset_eV": "The film's conduction edge less the substrate's.", "work_of_separation_J_per_m2": "The energy to part the interface into two relaxed slabs, with the film still strained.", "shortest_distance_across_A": "The shortest distance between an atom of the substrate and one of the film.", "interface_dipole_eV": "How far joining raises the film's levels against the substrate's, from where a common vacuum level puts them.", "standard_errors": "Rough allowances for tied endings, a field in a slab, charge in r²SCAN's bands or a semimetal's gap on the k-mesh. They aren't statistical, and leave out the method's own error."}, "search": ["the learned potential PET-MAD, with D3's dispersion, relaxed 32 placings, and has a work of separation of 0.98 J/m² for this one", "Ca₃BiN ends, before relaxing and in one cell of its face, in Ca, CaBiN at 1.7 Å (the cut goes through a plane of Ca₂, and leaves it partly filled, with Ca)", "CdSe ends, before relaxing and in one cell of its face, in CdSe, CdSe at 2.2 Å"], "other_endings": [], "bonding": "shortest distance across 2.18 Å (Cd–N, the film's atom first); contacts within 1.17 times their covalent radii and 0.7 Å of both atoms' shortest: Cd–N 1.0 per nm² at 2.18 Å, Se–Ca 8.9 per nm² at 2.87–3.22 Å, Cd–Bi 2.0 per nm² at 2.90–3.00 Å, Cd–Ca 4.0 per nm² at 3.17–3.46 Å", "structure": {"cell_A": [[4.877, 6.897, 0.0], [-9.754, 6.897, 0.0], [0.0, 0.0, 60.48]], "symbols": "Ca Ca Bi N Ca Ca Ca Bi N Ca Ca Ca Bi N Ca Ca Ca Bi N Ca Ca Ca Bi N Ca Ca Ca Bi N Ca Ca Ca Bi N Ca Ca Ca Bi N Ca Ca Ca Bi N Ca Ca Ca Bi N Ca Ca Ca Bi N Ca Ca Ca Bi N Ca Ca Ca Bi N Ca Ca Ca Bi N Ca Ca Ca Bi N Ca Ca Ca Bi N Ca Ca Ca Bi N Ca Ca Ca Bi N Ca Ca Ca Bi N Ca Ca Ca Bi N Ca Ca Ca Bi N Ca Cd Se Cd Se Cd Se Cd Se Cd Se Cd Se Cd Se Cd Se Cd Se Cd Se Cd Se Cd Se Cd Se Cd Se Cd Se Cd Se Cd Se Cd Se Cd Se Cd Se Cd Se Cd Se Cd Se Cd Se Cd Se Cd Se Cd Se Cd Se Cd Se Cd Se Cd Se Cd Se Cd Se Cd Se Cd Se Cd Se Cd Se Cd Se Cd Se Cd Se Cd Se Cd Se Cd Se Cd Se", "substrate_atoms": 105, "positions_from_the_learned_potential_A": [[-7.32, 5.34, 6.66], [-4.88, 10.18, 7.98], [-4.88, 6.81, 8.01], [-2.44, 10.5, 8.02], [-2.44, 8.52, 9.54], [-2.44, 11.99, 9.85], [-4.88, 6.91, 11.44], [-4.88, 10.29, 11.45], [-2.44, 6.9, 11.45], [-2.44, 12.07, 13.14], [-2.44, 8.62, 13.14], [-4.88, 10.35, 14.87], [-4.88, 6.9, 14.87], [-2.44, 10.35, 14.87], [-2.44, 8.62, 16.59], [-7.32, 5.17, 16.59], [-4.88, 6.9, 18.32], [-4.88, 10.35, 18.32], [-2.44, 6.9, 18.32], [-2.44, 12.07, 20.04], [-2.44, 8.62, 20.04], [-4.88, 10.35, 21.76], [-4.88, 6.9, 21.76], [-2.44, 10.35, 21.76], [-2.44, 8.62, 23.49], [-2.44, 12.07, 23.49], [-4.89, 6.88, 25.21], [-4.86, 10.32, 25.22], [-2.45, 6.92, 25.14], [-2.43, 12.01, 27.07], [-2.43, 8.62, 26.89], [-5.05, 10.21, 28.9], [-4.81, 6.88, 28.68], [-2.42, 10.35, 28.8], [-2.36, 11.72, 30.73], [2.44, 5.34, 6.66], [0.0, 3.28, 7.98], [-4.88, 13.71, 8.01], [2.43, 3.6, 8.02], [-7.31, 8.52, 9.54], [2.44, 5.09, 9.85], [0.0, 0.01, 11.44], [-0.0, 3.4, 11.45], [-7.32, 6.9, 11.45], [2.44, 5.17, 13.14], [-7.32, 8.62, 13.14], [0.0, 3.45, 14.87], [0.0, 0.0, 14.87], [2.44, 3.45, 14.87], [-7.32, 8.62, 16.59], [2.44, 5.17, 16.59], [0.0, 0.0, 18.32], [-0.0, 3.45, 18.32], [-7.32, 6.9, 18.32], [2.44, 5.17, 20.04], [-7.32, 8.62, 20.04], [-0.0, 3.45, 21.76], [0.0, 0.0, 21.76], [2.44, 3.45, 21.76], [-7.32, 8.62, 23.49], [2.44, 5.17, 23.49], [-9.75, 6.9, 25.19], [0.01, 3.4, 25.13], [-7.31, 6.87, 25.27], [2.41, 5.09, 26.76], [-7.28, 8.54, 27.08], [0.01, 3.14, 28.53], [4.77, 6.76, 28.48], [2.34, 3.59, 28.53], [2.2, 5.27, 30.0], [-2.44, 5.34, 6.66], [0.0, 10.18, 7.98], [-0.0, 6.81, 8.01], [-2.44, 3.6, 8.02], [2.44, 8.52, 9.54], [-2.44, 5.09, 9.85], [0.0, 6.91, 11.44], [-0.0, 10.29, 11.45], [2.44, 6.9, 11.45], [-2.44, 5.17, 13.14], [-2.44, 1.72, 13.14], [-4.88, 3.45, 14.87], [-0.0, 6.9, 14.87], [-2.44, 3.45, 14.87], [-2.44, 1.72, 16.59], [-2.44, 5.17, 16.59], [-0.0, 6.9, 18.32], [-4.88, 3.45, 18.32], [2.44, 6.9, 18.32], [-2.44, 5.17, 20.04], [-2.44, 1.72, 20.04], [-4.88, 3.45, 21.76], [0.0, 6.9, 21.76], [-2.44, 3.45, 21.76], [-2.44, 1.72, 23.49], [-2.44, 5.17, 23.49], [0.0, 6.92, 25.14], [-4.89, 3.47, 25.21], [2.43, 6.9, 25.12], [-2.36, 5.15, 26.84], [2.42, 8.55, 26.99], [-4.6, 3.36, 28.8], [-0.02, 6.87, 28.43], [-2.29, 3.56, 28.49], [-2.16, 5.13, 30.19], [4.03, 6.66, 53.06], [-8.36, 7.66, 53.82], [-7.33, 6.93, 51.53], [-2.4, 11.2, 51.32], [3.68, 6.91, 49.14], [-8.46, 7.73, 49.23], [-7.33, 6.93, 46.98], [-2.41, 11.21, 46.98], [3.64, 6.93, 44.77], [-8.5, 7.76, 44.77], [-7.33, 6.93, 42.56], [-2.41, 11.21, 42.56], [3.64, 6.93, 40.35], [-8.5, 7.76, 40.34], [-7.33, 6.93, 38.13], [-2.41, 11.21, 38.13], [3.46, 6.97, 35.84], [-8.72, 7.83, 36.07], [-7.49, 6.62, 34.19], [-2.22, 11.02, 33.74], [4.3, 7.3, 31.31], [-7.79, 7.6, 31.7], [-0.84, 10.11, 53.06], [-3.48, 4.21, 53.82], [-2.46, 3.48, 51.53], [2.48, 7.76, 51.32], [-1.19, 10.36, 49.14], [-3.58, 4.28, 49.23], [-2.46, 3.49, 46.98], [2.47, 7.76, 46.98], [-1.24, 10.38, 44.77], [-3.63, 4.31, 44.77], [-2.46, 3.49, 42.56], [2.47, 7.76, 42.56], [-1.24, 10.38, 40.35], [-3.63, 4.31, 40.34], [-2.46, 3.49, 38.13], [2.47, 7.76, 38.13], [-1.08, 10.37, 36.02], [-3.47, 4.32, 35.86], [-2.7, 3.43, 33.52], [2.62, 7.72, 33.36], [-2.14, 8.52, 29.92], [-4.39, 4.1, 31.62], [1.6, 3.21, 53.06], [-5.92, 11.11, 53.82], [-4.89, 10.38, 51.53], [-4.84, 7.76, 51.32], [1.24, 3.46, 49.14], [-6.02, 11.18, 49.23], [-4.89, 10.38, 46.98], [-4.84, 7.76, 46.98], [1.2, 3.49, 44.77], [-6.06, 11.21, 44.77], [-4.89, 10.38, 42.56], [-4.84, 7.76, 42.56], [1.2, 3.49, 40.35], [-6.06, 11.21, 40.34], [-4.89, 10.38, 38.13], [-4.84, 7.76, 38.13], [0.94, 3.55, 35.82], [-6.27, 11.25, 35.99], [-4.61, 10.36, 34.22], [-5.1, 7.8, 34.06], [-7.38, 9.91, 32.7], [-5.4, 11.28, 31.69], [-3.28, 6.66, 53.06], [-1.04, 7.66, 53.82], [-0.02, 6.93, 51.53], [0.04, 4.31, 51.32], [-3.63, 6.91, 49.14], [-1.14, 7.73, 49.23], [-0.02, 6.93, 46.98], [0.03, 4.31, 46.98], [-3.67, 6.93, 44.77], [-1.19, 7.76, 44.77], [-0.02, 6.93, 42.56], [0.03, 4.31, 42.56], [-3.67, 6.93, 40.35], [-1.19, 7.76, 40.34], [-0.02, 6.93, 38.13], [0.03, 4.31, 38.13], [-3.51, 6.96, 35.97], [-1.01, 7.73, 35.87], [0.13, 6.88, 33.63], [0.08, 4.19, 33.31], [-4.59, 6.86, 31.66], [-1.96, 7.34, 32.15]], "relaxed_positions_A": [[-7.32, 5.34, 6.66], [-4.88, 10.18, 7.98], [-4.88, 6.81, 8.01], [-2.44, 10.5, 8.02], [-2.44, 8.52, 9.54], [-2.44, 11.99, 9.85], [-4.88, 6.91, 11.44], [-4.88, 10.29, 11.45], [-2.44, 6.9, 11.45], [-2.44, 12.07, 13.14], [-2.44, 8.62, 13.14], [-4.88, 10.35, 14.87], [-4.88, 6.9, 14.87], [-2.44, 10.35, 14.87], [-2.44, 8.62, 16.59], [-7.32, 5.17, 16.59], [-4.88, 6.9, 18.32], [-4.88, 10.35, 18.32], [-2.44, 6.9, 18.32], [-2.44, 12.07, 20.04], [-2.44, 8.62, 20.04], [-4.88, 10.35, 21.76], [-4.88, 6.9, 21.76], [-2.44, 10.35, 21.76], [-2.44, 8.62, 23.49], [-2.44, 12.07, 23.49], [-4.89, 6.88, 25.2], [-4.86, 10.33, 25.24], [-2.46, 6.93, 25.18], [-2.42, 12.01, 27.07], [-2.42, 8.63, 26.86], [-5.05, 10.22, 28.89], [-4.81, 6.88, 28.72], [-2.42, 10.36, 28.81], [-2.37, 11.68, 30.74], [2.44, 5.34, 6.66], [0.0, 3.28, 7.98], [-4.88, 13.71, 8.01], [2.43, 3.6, 8.02], [-7.31, 8.52, 9.54], [2.44, 5.09, 9.85], [0.0, 0.01, 11.44], [-0.0, 3.4, 11.45], [-7.32, 6.9, 11.45], [2.44, 5.17, 13.14], [-7.32, 8.62, 13.14], [0.0, 3.45, 14.87], [0.0, 0.0, 14.87], [2.44, 3.45, 14.87], [-7.32, 8.62, 16.59], [2.44, 5.17, 16.59], [0.0, 0.0, 18.32], [0.0, 3.45, 18.32], [-7.32, 6.9, 18.32], [2.44, 5.17, 20.04], [-7.32, 8.62, 20.04], [0.0, 3.45, 21.76], [0.0, 0.0, 21.76], [2.44, 3.45, 21.76], [-7.32, 8.62, 23.49], [2.44, 5.17, 23.49], [-9.75, 6.91, 25.18], [0.0, 3.41, 25.14], [-7.31, 6.87, 25.29], [2.42, 5.1, 26.77], [-7.28, 8.55, 27.07], [0.01, 3.19, 28.51], [4.79, 6.77, 28.5], [2.35, 3.6, 28.54], [2.21, 5.28, 30.0], [-2.44, 5.34, 6.66], [0.0, 10.18, 7.98], [-0.0, 6.81, 8.01], [-2.44, 3.6, 8.02], [2.44, 8.52, 9.54], [-2.44, 5.09, 9.85], [0.0, 6.91, 11.44], [-0.0, 10.29, 11.45], [2.44, 6.9, 11.45], [-2.44, 5.17, 13.14], [-2.44, 1.72, 13.14], [-4.88, 3.45, 14.87], [0.0, 6.9, 14.87], [-2.44, 3.45, 14.87], [-2.44, 1.72, 16.59], [-2.44, 5.17, 16.59], [0.0, 6.9, 18.32], [-4.88, 3.45, 18.32], [2.44, 6.9, 18.32], [-2.44, 5.17, 20.04], [-2.44, 1.72, 20.04], [-4.88, 3.45, 21.76], [0.0, 6.9, 21.76], [-2.44, 3.45, 21.76], [-2.44, 1.72, 23.49], [-2.44, 5.17, 23.49], [0.01, 6.91, 25.16], [-4.88, 3.46, 25.24], [2.44, 6.9, 25.15], [-2.38, 5.16, 26.87], [2.42, 8.56, 26.99], [-4.59, 3.34, 28.84], [-0.01, 6.87, 28.46], [-2.3, 3.57, 28.52], [-2.15, 5.12, 30.23], [4.06, 6.64, 53.1], [-8.33, 7.64, 53.86], [-7.31, 6.91, 51.57], [-2.38, 11.18, 51.37], [3.71, 6.89, 49.18], [-8.43, 7.71, 49.28], [-7.31, 6.91, 47.03], [-2.38, 11.19, 47.03], [3.67, 6.91, 44.81], [-8.48, 7.74, 44.81], [-7.31, 6.91, 42.6], [-2.38, 11.19, 42.6], [3.67, 6.91, 40.39], [-8.48, 7.74, 40.39], [-7.31, 6.91, 38.18], [-2.38, 11.19, 38.18], [3.45, 6.96, 35.84], [-8.73, 7.83, 36.15], [-7.51, 6.62, 34.25], [-2.25, 11.01, 33.82], [4.3, 7.28, 31.31], [-7.78, 7.54, 31.76], [-0.82, 10.09, 53.1], [-3.45, 4.19, 53.86], [-2.43, 3.46, 51.57], [2.5, 7.74, 51.37], [-1.17, 10.34, 49.18], [-3.56, 4.26, 49.28], [-2.43, 3.47, 47.03], [2.5, 7.74, 47.03], [-1.21, 10.36, 44.81], [-3.6, 4.29, 44.81], [-2.43, 3.47, 42.6], [2.5, 7.74, 42.6], [-1.21, 10.36, 40.39], [-3.6, 4.29, 40.39], [-2.43, 3.47, 38.18], [2.5, 7.74, 38.18], [-1.06, 10.34, 36.03], [-3.45, 4.3, 35.91], [-2.67, 3.42, 33.56], [2.62, 7.7, 33.4], [-2.19, 8.47, 29.86], [-4.39, 4.09, 31.69], [1.62, 3.19, 53.1], [-5.89, 11.09, 53.86], [-4.87, 10.36, 51.57], [-4.81, 7.74, 51.37], [1.27, 3.44, 49.18], [-5.99, 11.16, 49.28], [-4.87, 10.36, 47.03], [-4.82, 7.74, 47.03], [1.23, 3.47, 44.81], [-6.04, 11.19, 44.81], [-4.87, 10.36, 42.6], [-4.82, 7.74, 42.6], [1.23, 3.47, 40.39], [-6.04, 11.19, 40.39], [-4.87, 10.36, 38.18], [-4.82, 7.74, 38.18], [1.0, 3.54, 35.84], [-6.24, 11.24, 36.05], [-4.66, 10.33, 34.19], [-5.11, 7.76, 34.15], [-7.45, 9.91, 32.58], [-5.41, 11.28, 31.72], [-3.25, 6.64, 53.1], [-1.02, 7.64, 53.86], [0.01, 6.91, 51.57], [0.06, 4.29, 51.37], [-3.61, 6.89, 49.18], [-1.12, 7.71, 49.28], [0.01, 6.91, 47.03], [0.06, 4.29, 47.03], [-3.65, 6.91, 44.81], [-1.16, 7.74, 44.81], [0.01, 6.91, 42.6], [0.06, 4.29, 42.6], [-3.65, 6.91, 40.39], [-1.16, 7.74, 40.39], [0.01, 6.91, 38.18], [0.06, 4.29, 38.18], [-3.46, 6.95, 35.99], [-0.96, 7.7, 35.9], [0.11, 6.91, 33.55], [0.07, 4.2, 33.38], [-4.63, 6.83, 31.71], [-2.01, 7.42, 32.18]], "largest_force_eV_per_A": 0.024}, "notes_on_the_results": {"warnings": ["Ca₃BiN's bare levels, and so the dipole, are those of its partly filled plane, and may be far from a real surface's. So may the line-up, where the crystals hardly bond.", "The joined cell has rearranged, moving an atom of Cd in CdSe by 2.7 Å, and another search could end elsewhere.", "The crystals have begun to react or mix, and the values include that. These atoms have lost at least half of their shortest bonds to their own crystal, and are bonded to the other: 1 Cd of CdSe (from Se to N).", "The comparison with measurements had no search of the whole zone, and took every spin–orbit shift from r²SCAN, so it doesn't test how the edges of Ca₃BiN are found here."], "why_null": "Values of valence_offset_eV, conduction_offset_eV, interface_dipole_eV and alignment that aren't known to be sound are left out."}, "run_times": ["structure search with the learned potential PET-MAD and D3 (193 atoms): 370 s on 16 vCPUs (AMD EPYC).", "r²SCAN+rVV10 potentials and edges of a bulk crystal in our DFT code, 2 runs (2 to 5 atoms): 5 to 6 s each on 16 vCPUs (AMD EPYC, Intel Xeon).", "HSE06 band edges of a bulk crystal in our DFT code, 2 runs (2 to 5 atoms): 7 to 11 s each on 16 vCPUs (AMD EPYC, Intel Xeon).", "r²SCAN+rVV10 relaxation of a slab in our DFT code, 3 runs (88 to 193 atoms): 78 to 1,771 s each on 16 vCPUs (AMD EPYC, Intel Xeon).", "r²SCAN+rVV10 single point of a slab in our DFT code (193 atoms): 465 s on 60 vCPUs (Intel Xeon).", "r²SCAN+rVV10 single point of a slab in our DFT code, 2 runs (88 to 105 atoms): 136 to 224 s each on 16 vCPUs (AMD EPYC, Intel Xeon).", "HSE06 band edges of Ca₃BiN, at listed points and over the zone, in our DFT code (5 atoms): 8 s on 16 vCPUs (AMD EPYC).", "HSE06 band edges of Ca₃BiN over the zone, without and with spin–orbit coupling, each started from r²SCAN, in our DFT code (5 atoms): 58 s on 16 vCPUs (Intel Xeon).", "HSE06 band edges of CdSe, at listed points and over the zone, in our DFT code (2 atoms): 10 s on 16 vCPUs (AMD EPYC)."]}